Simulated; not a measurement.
{"series": "Pairs of an interstitial F with a defect on a site of Ga in wurtzite GaN, at the charge -1", "what_changes": "the partner", "about": "These values are gathered from the members' own records, and the series may have further members that aren't given here. A pair of members is compared in the methods that have both. The methods disagree on it if two put it in opposite orders, each by more than any stated margin, and it's otherwise too close to tell if one is within that margin. Signs are counted likewise. A percentage is null where the mean size is within the margin. Agreement between methods doesn't show that they're right.", "quantities": [{"quantity": "the relaxation volume with the Fermi level tied to the valence band's edge, in Å³", "methods_and_checks": ["Plane-wave PAW DFT, from supercells' stresses, with each method on its own lattice. Against measurements, and as a share of their mean size, HSE06 missed the volumes of 12 dopants in Si, Ge, GaAs and diamond by 20% on average, the pressure shifts of 16 levels in Si, Ge, GaAs and InP by 19%, and the traceless dipoles of 6 defects in Si and diamond by 26%, with every clear sign right. Most of those levels' shifts are largely the band's own. No other host was checked, and so no oxide or nitride."], "members": [{"member": "Al on a site of Ga", "HSE06": 6.2, "DD-r²SCAN": 6.1, "r²SCAN": 6.2}, {"member": "B on a site of Ga", "HSE06": 2.3, "DD-r²SCAN": 2.3, "r²SCAN": 2.3}, {"member": "Be on a site of Ga", "HSE06": 4.5, "DD-r²SCAN": 4.5, "r²SCAN": 4.3}, {"member": "Ca on a site of Ga", "HSE06": 18.1, "DD-r²SCAN": 17.8, "r²SCAN": 17.7}, {"member": "Cd on a site of Ga", "HSE06": 16.5, "DD-r²SCAN": 16.2, "r²SCAN": 16.1}, {"member": "Fe on a site of Ga", "HSE06": 9.4, "DD-r²SCAN": 9.3, "r²SCAN": 9.2}, {"member": "In on a site of Ga", "HSE06": 15.0, "DD-r²SCAN": 14.8, "r²SCAN": 15.1}, {"member": "Li on a site of Ga", "HSE06": 9.2, "DD-r²SCAN": 8.9, "r²SCAN": 8.8}, {"member": "Mg on a site of Ga", "HSE06": 12.4, "DD-r²SCAN": 12.1, "r²SCAN": 12.1}, {"member": "Mn on a site of Ga", "HSE06": 9.1, "DD-r²SCAN": 9.1, "r²SCAN": 8.9}, {"member": "Sc on a site of Ga", "HSE06": 13.5, "DD-r²SCAN": 13.4, "r²SCAN": 13.5}, {"member": "Zn on a site of Ga", "HSE06": 11.9, "DD-r²SCAN": 11.5, "r²SCAN": 11.4}, {"member": "a vacancy of Ga", "HSE06": 7.8, "DD-r²SCAN": 7.3, "r²SCAN": 6.9}], "agreement": {"margin": 0.7, "all methods": {"on_each_member's_sign": {"agree": 13, "disagree": 0}, "on_each_pair's_order": {"agree": 73, "disagree": 0, "too_close_to_tell": 5}}, "DD-r²SCAN against HSE06": {"on_each_member's_sign": {"agree": 13, "disagree": 0}, "on_each_pair's_order": {"agree": 74, "disagree": 0, "too_close_to_tell": 4}, "mean_difference": -0.2, "mean_absolute_difference_as_percent_of_the_mean_size": 1.9, "mean_absolute_difference_in_changes_between_members_as_percent_of_their_mean_size": 3.4}, "r²SCAN against HSE06": {"on_each_member's_sign": {"agree": 13, "disagree": 0}, "on_each_pair's_order": {"agree": 73, "disagree": 0, "too_close_to_tell": 5}, "mean_difference": -0.262, "mean_absolute_difference_as_percent_of_the_mean_size": 2.6, "mean_absolute_difference_in_changes_between_members_as_percent_of_their_mean_size": 5.5}}}]}